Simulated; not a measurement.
{"material": "amorphous Si₇₆La₁₅Y₉ oxide", "family": "silicate, aluminate and oxynitride glasses", "design": {"Al": 0, "Mg": 0, "Sr": 0, "La": 15, "Y": 9, "Sc": 0, "Ta": 0, "Ti": 0, "nitrogen": 0}, "nominal_atomic_percent": {"Si": 26.39, "La": 5.21, "Y": 3.12, "O": 65.28}, "method": "One small cell of this glass, which a learned potential quenched from the melt. r²SCAN in the DFT code relaxed the atoms without spin, in a cell whose volume the potential had set, and HSE06 was run on the result. A gap lies between a cell's highest filled and lowest empty levels at Γ, so tail and defect states count. The formation energy is from the elements' crystals and O₂ and N₂ molecules, with no correction. The quench is many orders of magnitude faster than any real melt's, and the glass has no hydrogen or pores, so a deposited film may be denser or lighter. This composition may crystallise or unmix when it is really melted.", "check_against_measurements": "None of these values has been checked against measurements.", "atoms_in_the_cell": {"La": 5, "O": 54, "Si": 21, "Y": 3}, "shows_crystalline_order": false, "formation_energy_ev_per_atom": -3.141, "r2scan_gap_ev": 4.878, "hse06_gap_ev": 6.063, "relaxation": {"converged": true, "steps": 8, "energy_change_ev": -0.13, "largest_force_left_ev_per_angstrom": 0.04}, "structure_from_the_learned_potential": {"cubic_cell_side_angstrom": 10.767, "positions_angstrom": {"La": [[9.226, 8.864, 8.286], [2.374, 9.481, 7.966], [1.879, 6.931, 1.241], [7.101, 7.246, 5.578], [0.147, 7.312, 5.027]], "O": [[9.205, 5.739, 5.596], [10.228, 10.632, 3.68], [5.484, 9.382, 10.6], [3.853, 2.86, 6.709], [3.203, 8.198, 6.141], [3.993, 2.366, 2.004], [8.707, 8.061, 10.588], [8.035, 9.925, 2.472], [2.492, 5.745, 5.604], [4.134, 9.723, 2.128], [1.803, 2.042, 3.388], [0.782, 0.236, 9.719], [6.672, 5.166, 3.608], [3.359, 6.252, 8.011], [3.353, 3.618, 9.045], [1.01, 5.758, 3.484], [10.502, 6.211, 0.83], [7.863, 6.918, 7.936], [5.722, 0.853, 0.921], [3.219, 0.205, 0.047], [7.919, 0.244, 4.926], [3.742, 0.977, 4.942], [1.983, 10.238, 4.001], [8.114, 4.343, 7.56], [7.987, 3.454, 4.949], [8.93, 8.573, 4.675], [0.64, 8.357, 2.819], [6.263, 5.28, 9.33], [5.848, 9.412, 5.31], [5.607, 3.472, 0.278], [9.965, 2.4, 10.152], [5.783, 5.932, 1.197], [8.92, 10.741, 9.824], [1.849, 8.783, 10.447], [3.084, 0.858, 8.147], [10.165, 3.26, 6.215], [3.287, 6.879, 3.283], [1.344, 2.81, 7.829], [3.203, 4.24, 3.497], [5.441, 3.064, 4.772], [0.994, 10.644, 1.525], [10.133, 1.077, 7.777], [7.494, 9.748, 7.225], [3.901, 5.597, 10.475], [1.468, 5.483, 9.633], [5.907, 1.068, 6.439], [1.143, 1.197, 5.805], [0.442, 8.571, 7.145], [6.157, 7.619, 3.268], [8.744, 5.45, 10.012], [8.164, 6.416, 1.83], [6.669, 2.734, 2.559], [1.738, 3.763, 1.315], [5.079, 6.372, 5.945]], "Si": [[10.098, 1.001, 9.436], [8.87, 4.226, 6.081], [2.63, 3.113, 2.468], [4.589, 10.356, 0.738], [2.163, 1.009, 4.555], [5.5, 2.382, 1.467], [0.723, 9.941, 2.959], [1.721, 10.34, 0.127], [6.663, 6.344, 2.464], [2.942, 2.44, 7.987], [6.719, 3.575, 3.966], [4.774, 1.985, 5.74], [5.421, 5.037, 10.692], [8.721, 10.015, 3.906], [2.969, 5.194, 9.186], [0.269, 2.088, 6.857], [9.0, 6.617, 0.455], [6.79, 10.523, 6.016], [2.527, 5.607, 3.966], [7.735, 5.493, 8.674], [3.598, 6.633, 6.45]], "Y": [[7.495, 9.867, 0.481], [4.281, 8.749, 3.988], [0.153, 4.185, 10.684]]}}, "structure_relaxed_by_dft": {"cubic_cell_side_angstrom": 10.767, "positions_angstrom": {"La": [[9.258, 8.86, 8.283], [2.373, 9.438, 7.917], [1.89, 6.984, 1.231], [7.066, 7.293, 5.664], [0.098, 7.259, 4.978]], "O": [[9.143, 5.728, 5.598], [10.209, 10.636, 3.627], [5.493, 9.399, 10.589], [3.902, 2.908, 6.738], [3.292, 8.159, 6.184], [4.012, 2.338, 2.036], [8.708, 8.078, 10.611], [7.977, 9.912, 2.48], [2.486, 5.77, 5.564], [4.08, 9.721, 2.068], [1.833, 2.099, 3.441], [0.774, 0.23, 9.692], [6.657, 5.135, 3.613], [3.277, 6.17, 7.999], [3.313, 3.567, 9.088], [1.04, 5.753, 3.428], [10.491, 6.236, 0.89], [7.923, 6.903, 7.98], [5.729, 0.85, 0.929], [3.226, 0.235, 10.761], [7.934, 0.262, 4.912], [3.714, 0.961, 5.02], [1.969, 10.265, 3.994], [8.163, 4.327, 7.62], [7.909, 3.428, 5.026], [8.92, 8.573, 4.656], [0.671, 8.384, 2.802], [6.275, 5.28, 9.334], [5.845, 9.442, 5.263], [5.606, 3.464, 0.287], [10.001, 2.417, 10.138], [5.779, 5.921, 1.207], [8.922, 10.761, 9.786], [1.857, 8.807, 10.434], [3.066, 0.859, 8.081], [10.155, 3.282, 6.178], [3.298, 6.922, 3.267], [1.366, 2.869, 7.745], [3.268, 4.293, 3.439], [5.389, 3.004, 4.712], [1.019, 10.674, 1.506], [10.143, 1.113, 7.762], [7.496, 9.674, 7.158], [3.911, 5.585, 10.462], [1.465, 5.465, 9.723], [5.924, 1.064, 6.446], [1.102, 1.198, 5.785], [0.437, 8.554, 7.11], [6.136, 7.593, 3.309], [8.733, 5.448, 10.086], [8.142, 6.456, 1.874], [6.698, 2.728, 2.558], [1.758, 3.702, 1.314], [5.107, 6.26, 6.032]], "Si": [[10.105, 1.026, 9.417], [8.839, 4.223, 6.103], [2.669, 3.123, 2.484], [4.575, 10.374, 0.697], [2.157, 1.016, 4.575], [5.517, 2.373, 1.48], [0.729, 9.968, 2.931], [1.731, 10.368, 0.096], [6.641, 6.327, 2.495], [2.938, 2.439, 7.965], [6.694, 3.555, 3.974], [4.774, 1.974, 5.767], [5.43, 5.03, 10.691], [8.709, 10.013, 3.889], [2.943, 5.145, 9.216], [0.265, 2.117, 6.834], [8.988, 6.643, 0.504], [6.801, 10.528, 5.984], [2.557, 5.639, 3.935], [7.768, 5.487, 8.716], [3.618, 6.576, 6.458]], "Y": [[7.507, 9.892, 0.472], [4.293, 8.778, 3.934], [0.127, 4.189, 0.031]]}}, "run_times": ["a learned potential's quench at 7 K/ps in LAMMPS, 4 melts to a run, 4 runs (398 to 400 atoms): 3,078 to 4,224 s each on 4 vCPUs (AMD EPYC).", "a learned potential's quench of 6 small cells in LAMMPS (78 atoms): 252 s on 4 vCPUs (AMD EPYC).", "r²SCAN relaxation, 6 runs (78 to 83 atoms): 47 to 75 s each on 16 vCPUs (AMD EPYC, Intel Xeon).", "r²SCAN single point, 6 runs (78 to 83 atoms): 7 to 9 s each on 16 vCPUs (AMD EPYC, Intel Xeon).", "HSE06 single point, 6 runs (78 to 83 atoms): 13 to 27 s each on 16 vCPUs (AMD EPYC, Intel Xeon)."]}